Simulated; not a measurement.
{"formula": "Sr2SnSe2S2", "space_group": "P2_1/m", "property": "effective masses", "method": {"name": "r²SCAN+rVV10 without spin–orbit coupling or phonons, as the bare bands' conductivity masses, averaged over each edge's carriers at 300 K", "program": "The DFT code and BoltzTraP2 26.3.1", "known_error": "In our tests against HSE06 with spin–orbit coupling, r²SCAN's mean masses were 8% off for the electrons of 12 semiconductors and 13% off for the holes of nine, which were mostly too light."}, "notes": ["A carrier's mass is the harmonic mean over directions.", "The distance to the next band is the least at one k-point, among the states within 0.1 eV of the edge.", "Spin–orbit coupling on its heavy atoms can change the masses markedly.", "The remaining notes are on the crystal's structure and ground state.", "The gap in r²SCAN+rVV10 is typically 20 to 30% too narrow, by our tests."], "caution": "The crystal's structure or ground state is in some doubt; see the notes after the results.", "values": {"electron_mass_mₑ": 0.48, "electron_masses_by_direction_mₑ": {"along c": 0.26, "along b": 0.5, "normal to the bc plane": 3.0}, "electron_density_of_states_mass_mₑ": 0.62, "effective_density_of_conduction_states_at_300_K_per_cm3": 1.2e+19, "conduction_bottom_at": "Γ", "distance_to_the_next_conduction_band_eV": 0.1, "hole_mass_mₑ": 0.65, "hole_masses_by_direction_mₑ": {"along b": 0.29, "at 7° from the normal to the ab plane": 1.6, "at 7° from a": 1.8}, "hole_density_of_states_mass_mₑ": 0.87, "effective_density_of_valence_states_at_300_K_per_cm3": 2e+19, "valence_top_at": "Γ", "distance_to_the_next_valence_band_eV": 0.55}, "structure": {"cell": {"a": 7.109, "b": 6.882, "c": 8.317, "beta": 107.14}, "sites": [["Sr", "2e", 0.2206, 0.25, 0.0589], ["Sr", "2e", 0.2201, 0.25, 0.5516], ["Sn", "2e", 0.7567, 0.25, 0.1888], ["Se", "2e", 0.5773, 0.25, 0.4035], ["Se", "2e", 0.5699, 0.25, 0.8848], ["S", "4f", 0.005, 0.4923, 0.7508]], "relaxed_in": "r²SCAN+rVV10", "starting_structure": "a guess, made by putting other elements into a known structure and scaling its cell"}, "ground_state": {"method": "r²SCAN+rVV10", "program": "dft", "energy_above_hull_meV_per_atom": 40, "magnetic_order": "none"}, "notes_on_the_results": {"notes": ["The remaining notes are on the crystal's structure and ground state.", "The crystal's relaxation moved far from the starting structure."]}, "run_times": {"this_property": ["r²SCAN+rVV10 single point with band energies, 6 runs (14 atoms, 24 k-points): from 13 s (bands at 48 k-points) to 27 s (bands at 320 k-points) on 16 vCPUs (AMD EPYC), summing to 2.1 min.", "BoltzTraP2, band interpolation and Boltzmann transport (14 atoms, 4 bands, 691 irreducible k-points): 20 s on 4 vCPUs (Intel Xeon).", "Together these used 34 vCPU-minutes."]}}